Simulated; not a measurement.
{"series": "Wet etching by F⁻, with 3 further water molecules: MO₂(OH)–OMO₂OH", "what_changes": "the element M", "about": "These values are gathered from the members' own records, and the series may have further members that aren't given here. A pair of members is compared in the methods that have both. The methods disagree on it if two put it in opposite orders, each by more than any stated margin, and it's otherwise too close to tell if one is within that margin. Signs are counted likewise. A percentage is null where the mean size is within the margin. Agreement between methods doesn't show that they're right.", "quantities": [{"quantity": "the free-energy barrier at 25 °C, in kJ/mol, as the largest rise from the separate reactants, their complex or an intermediate", "methods_and_checks": ["Each cluster is a free molecule, whose name gives the bond that breaks after a dash, or as atoms 1 and 2 of its SMILES, and one step's rate isn't a film's etch rate. The functionals' values are def2-TZVPD single points by PySCF 2.15.1, in SMD water unless another continuum is named, on B3LYP-D4's structures, which a learned potential proposed, and with B3LYP-D4's vibrations. Any CCSD(T) is Psi4 1.11's DLPNO, with MP2's correction to the basis limit and ωB97M-V's solvation. The separate reactants are the cluster alone, and the etchant with its waters, each at 1 mol/L but for water, which is pure. Every method's barrier is along the path whose top is the lowest found by ωB97M-V, though it may start from a minimum beside that path, and every method's highest free energy is on that same path, which needn't be the lowest by the other methods. These calculations missed their check against measurements. ωB97M-V's barriers are 13 kJ/mol (17%) off on average for molecules in water, and order 49 of 53 clearly different pairs rightly, but its differences are about as far off as the measured ones are large. Against films' etch rates it's 27 kJ/mol (30%) off for Si, Ge and their compounds, and 44 (54%) too low for metals' oxides. It orders only 24 of 35 clear pairs of films rightly, and wrongly makes nitride faster than silica in dilute HF, and Ge slower than Si in H₂O₂.", "A metal starts with at most four neighbours here, fewer than it has in many solids, and so may react far more easily than its film. Its levels include its uptake of water, which is taken to be fast, so they aren't like for like with a nonmetal's. It can take up only the case's own few waters, which it shares with any second metal, so it may still have too few."], "members": [{"member": "MoO₂(OH)–OMoO₂OH", "note": "Binding first.", "ωB97M-V": 35.6, "PBE0-D3(BJ)": 26.1, "r²SCAN-D4": 22.8, "LC-ωPBE-D3(BJ)": 31.9, "CCSD(T)": 53.9, "ωB97M-V in C-PCM": 40.1}, {"member": "WO₂(OH)–OWO₂OH", "note": "Binding first. Its record lists a doubt.", "ωB97M-V": 33.2, "PBE0-D3(BJ)": 45.4, "r²SCAN-D4": 37.4, "LC-ωPBE-D3(BJ)": 33.4, "CCSD(T)": 47.7, "ωB97M-V in C-PCM": 26.4}], "agreement": {"margin": 4.0, "all methods": {"on_each_member's_sign": {"agree": 2, "disagree": 0}, "on_each_pair's_order": {"agree": 0, "disagree": 1}}, "PBE0-D3(BJ) against ωB97M-V": {"on_each_member's_sign": {"agree": 2, "disagree": 0}, "on_each_pair's_order": {"agree": 0, "disagree": 0, "too_close_to_tell": 1}, "mean_difference": 1.35, "mean_absolute_difference_as_percent_of_the_mean_size": 31.5, "mean_absolute_difference_in_changes_between_members_as_percent_of_their_mean_size": null}, "r²SCAN-D4 against ωB97M-V": {"on_each_member's_sign": {"agree": 2, "disagree": 0}, "on_each_pair's_order": {"agree": 0, "disagree": 0, "too_close_to_tell": 1}, "mean_difference": -4.3, "mean_absolute_difference_as_percent_of_the_mean_size": 24.7, "mean_absolute_difference_in_changes_between_members_as_percent_of_their_mean_size": null}, "LC-ωPBE-D3(BJ) against ωB97M-V": {"on_each_member's_sign": {"agree": 2, "disagree": 0}, "on_each_pair's_order": {"agree": 0, "disagree": 0, "too_close_to_tell": 1}, "mean_difference": -1.75, "mean_absolute_difference_as_percent_of_the_mean_size": 5.7, "mean_absolute_difference_in_changes_between_members_as_percent_of_their_mean_size": null}, "CCSD(T) against ωB97M-V": {"on_each_member's_sign": {"agree": 2, "disagree": 0}, "on_each_pair's_order": {"agree": 0, "disagree": 0, "too_close_to_tell": 1}, "mean_difference": 16.4, "mean_absolute_difference_as_percent_of_the_mean_size": 47.7, "mean_absolute_difference_in_changes_between_members_as_percent_of_their_mean_size": null}, "ωB97M-V in C-PCM against ωB97M-V": {"on_each_member's_sign": {"agree": 2, "disagree": 0}, "on_each_pair's_order": {"agree": 0, "disagree": 0, "too_close_to_tell": 1}, "mean_difference": -1.15, "mean_absolute_difference_as_percent_of_the_mean_size": 16.4, "mean_absolute_difference_in_changes_between_members_as_percent_of_their_mean_size": null}}}, {"quantity": "the path's highest free energy above the separate reactants at 25 °C, in kJ/mol", "methods_and_checks": ["Each cluster is a free molecule, whose name gives the bond that breaks after a dash, or as atoms 1 and 2 of its SMILES, and one step's rate isn't a film's etch rate. The functionals' values are def2-TZVPD single points by PySCF 2.15.1, in SMD water unless another continuum is named, on B3LYP-D4's structures, which a learned potential proposed, and with B3LYP-D4's vibrations. Any CCSD(T) is Psi4 1.11's DLPNO, with MP2's correction to the basis limit and ωB97M-V's solvation. The separate reactants are the cluster alone, and the etchant with its waters, each at 1 mol/L but for water, which is pure. Every method's barrier is along the path whose top is the lowest found by ωB97M-V, though it may start from a minimum beside that path, and every method's highest free energy is on that same path, which needn't be the lowest by the other methods. These calculations missed their check against measurements. ωB97M-V's barriers are 13 kJ/mol (17%) off on average for molecules in water, and order 49 of 53 clearly different pairs rightly, but its differences are about as far off as the measured ones are large. Against films' etch rates it's 27 kJ/mol (30%) off for Si, Ge and their compounds, and 44 (54%) too low for metals' oxides. It orders only 24 of 35 clear pairs of films rightly, and wrongly makes nitride faster than silica in dilute HF, and Ge slower than Si in H₂O₂.", "A metal starts with at most four neighbours here, fewer than it has in many solids, and so may react far more easily than its film. Its levels include its uptake of water, which is taken to be fast, so they aren't like for like with a nonmetal's. It can take up only the case's own few waters, which it shares with any second metal, so it may still have too few."], "members": [{"member": "MoO₂(OH)–OMoO₂OH", "ωB97M-V": -6.9, "PBE0-D3(BJ)": -18.5, "r²SCAN-D4": -31.4, "LC-ωPBE-D3(BJ)": -2.5, "CCSD(T)": 1.6, "ωB97M-V in C-PCM": -29.8}, {"member": "WO₂(OH)–OWO₂OH", "ωB97M-V": -37.4, "PBE0-D3(BJ)": -26.0, "r²SCAN-D4": -48.0, "LC-ωPBE-D3(BJ)": -34.8, "CCSD(T)": -24.6, "ωB97M-V in C-PCM": -87.2}], "agreement": {"margin": 4.0, "all methods": {"on_each_member's_sign": {"agree": 1, "disagree": 0, "too_close_to_tell": 1}, "on_each_pair's_order": {"agree": 1, "disagree": 0}}, "PBE0-D3(BJ) against ωB97M-V": {"on_each_member's_sign": {"agree": 2, "disagree": 0}, "on_each_pair's_order": {"agree": 1, "disagree": 0}, "mean_difference": -0.1, "mean_absolute_difference_as_percent_of_the_mean_size": 51.9, "mean_absolute_difference_in_changes_between_members_as_percent_of_their_mean_size": 75.4}, "r²SCAN-D4 against ωB97M-V": {"on_each_member's_sign": {"agree": 2, "disagree": 0}, "on_each_pair's_order": {"agree": 1, "disagree": 0}, "mean_difference": -17.6, "mean_absolute_difference_as_percent_of_the_mean_size": 79.2, "mean_absolute_difference_in_changes_between_members_as_percent_of_their_mean_size": 45.6}, "LC-ωPBE-D3(BJ) against ωB97M-V": {"on_each_member's_sign": {"agree": 1, "disagree": 0, "too_close_to_tell": 1}, "on_each_pair's_order": {"agree": 1, "disagree": 0}, "mean_difference": 3.5, "mean_absolute_difference_as_percent_of_the_mean_size": 15.8, "mean_absolute_difference_in_changes_between_members_as_percent_of_their_mean_size": 5.9}, "CCSD(T) against ωB97M-V": {"on_each_member's_sign": {"agree": 1, "disagree": 0, "too_close_to_tell": 1}, "on_each_pair's_order": {"agree": 1, "disagree": 0}, "mean_difference": 10.6, "mean_absolute_difference_as_percent_of_the_mean_size": 48.1, "mean_absolute_difference_in_changes_between_members_as_percent_of_their_mean_size": 14.1}, "ωB97M-V in C-PCM against ωB97M-V": {"on_each_member's_sign": {"agree": 2, "disagree": 0}, "on_each_pair's_order": {"agree": 1, "disagree": 0}, "mean_difference": -36.4, "mean_absolute_difference_as_percent_of_the_mean_size": 164.1, "mean_absolute_difference_in_changes_between_members_as_percent_of_their_mean_size": 88.2}}}]}